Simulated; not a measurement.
{"material": "amorphous As₃₉Te₆₁", "family": "chalcogenide glasses", "design": {"Ge": 0, "As": 39, "Sb": 0, "Si": 0, "Ga": 0, "chalcogens": {"Te": 100}}, "nominal_atomic_percent": {"As": 39, "Te": 61.0}, "method": "One small cell of this glass, which a learned potential quenched from the melt. r²SCAN-D3 in the DFT code relaxed the atoms without spin, in a cell whose volume the potential had set, and HSE06 was run on the result. A gap lies between a cell's highest filled and lowest empty levels at Γ. The gap without tail states leaves about four orbitals per hundred atoms out of each band. The formation energy is from the elements' crystals, with no correction. The quench is many orders of magnitude faster than any real melt's, and the glass has no hydrogen or pores, so a deposited film may be denser or lighter. This composition may crystallise or unmix when it is really melted. In tests r²SCAN-D3 lowered the potential's resting cells by 20 to 75 meV/atom, so the potential's structures are approximate.", "check_against_measurements": "None of these values has been checked against measurements.", "atoms_in_the_cell": {"As": 32, "Te": 50}, "shows_crystalline_order": false, "formation_energy_ev_per_atom": 0.106, "r2scan_gap_ev": 0.679, "r2scan_gap_without_tail_states_ev": 0.987, "hse06_gap_ev": 0.972, "hse06_gap_without_tail_states_ev": 1.308, "relaxation": {"converged": true, "steps": 11, "energy_change_ev": -2.615, "largest_force_left_ev_per_angstrom": 0.046}, "structure_from_the_learned_potential": {"cubic_cell_side_angstrom": 13.87, "positions_angstrom": {"As": [[2.004, 1.445, 3.516], [10.133, 6.495, 1.95], [6.922, 4.796, 8.903], [13.607, 3.442, 10.019], [13.203, 8.183, 3.982], [9.499, 7.43, 11.469], [8.066, 10.831, 10.444], [7.949, 6.289, 5.67], [1.509, 3.208, 13.771], [8.171, 12.536, 0.356], [5.771, 11.793, 10.929], [0.461, 13.467, 2.818], [5.068, 4.384, 7.275], [12.395, 1.396, 7.244], [1.302, 5.151, 9.024], [11.602, 12.128, 5.571], [0.897, 10.035, 1.419], [4.289, 8.231, 2.566], [10.292, 0.511, 6.245], [8.619, 0.939, 13.243], [1.82, 13.685, 6.548], [10.54, 3.545, 12.271], [0.432, 13.274, 13.255], [7.578, 7.037, 8.049], [1.256, 11.503, 10.109], [11.677, 3.499, 8.403], [12.141, 0.637, 3.348], [6.353, 1.039, 2.41], [6.344, 2.607, 6.023], [6.847, 13.316, 7.579], [3.668, 0.156, 4.905], [0.004, 7.708, 1.617]], "Te": [[8.719, 3.773, 6.02], [6.239, 11.084, 3.372], [8.266, 8.403, 2.212], [3.085, 11.886, 8.027], [2.42, 13.377, 11.547], [3.857, 7.804, 8.369], [7.353, 13.43, 4.397], [3.52, 11.681, 3.747], [0.375, 11.688, 4.79], [11.343, 12.394, 1.509], [2.312, 9.396, 6.71], [5.559, 3.258, 3.612], [3.223, 9.377, 0.429], [12.083, 2.15, 1.183], [8.647, 9.788, 6.119], [7.09, 8.476, 11.199], [9.351, 13.255, 8.406], [6.375, 10.727, 7.576], [11.17, 10.147, 7.301], [6.155, 6.944, 1.179], [12.755, 12.653, 9.482], [13.388, 6.759, 7.71], [0.092, 4.078, 1.956], [3.416, 9.066, 10.851], [1.215, 7.383, 11.519], [6.216, 1.827, 12.728], [9.775, 2.567, 9.932], [3.327, 5.126, 13.666], [10.01, 6.762, 8.952], [2.75, 1.601, 8.413], [1.262, 6.743, 5.114], [3.036, 1.392, 1.091], [3.418, 3.604, 10.802], [5.299, 6.315, 5.5], [5.713, 11.856, 13.563], [8.587, 5.28, 12.684], [6.207, 0.423, 10.213], [12.9, 2.738, 5.065], [13.69, 10.708, 12.969], [2.708, 6.038, 2.539], [13.229, 8.631, 9.846], [11.231, 6.505, 4.359], [1.87, 3.712, 6.819], [12.638, 5.107, 11.797], [11.566, 8.134, 0.456], [5.322, 5.643, 10.821], [10.397, 10.835, 3.561], [9.674, 11.246, 12.513], [8.719, 2.046, 1.747], [12.423, 0.437, 11.688]]}}, "structure_relaxed_by_dft": {"cubic_cell_side_angstrom": 13.87, "positions_angstrom": {"As": [[2.099, 1.447, 3.564], [10.138, 6.341, 1.769], [7.124, 4.752, 8.889], [13.516, 3.386, 9.979], [13.084, 8.282, 4.087], [9.538, 7.457, 11.575], [7.859, 10.561, 10.28], [8.184, 6.579, 5.746], [1.484, 3.029, 0.022], [8.365, 12.177, 0.22], [5.664, 11.533, 10.96], [0.476, 13.551, 2.797], [5.345, 4.337, 7.22], [12.159, 1.374, 7.444], [1.198, 5.243, 9.228], [11.672, 12.398, 5.519], [0.834, 10.122, 1.409], [4.177, 7.96, 2.678], [10.212, 0.605, 6.064], [8.667, 0.687, 13.315], [1.827, 13.677, 6.508], [10.511, 3.482, 12.479], [0.597, 13.198, 13.472], [7.582, 7.059, 8.122], [1.271, 11.484, 10.398], [11.506, 3.586, 8.447], [12.25, 0.682, 3.621], [6.177, 1.011, 2.616], [6.783, 2.753, 6.021], [6.459, 13.457, 6.769], [3.68, 0.03, 4.86], [13.754, 7.852, 1.723]], "Te": [[9.034, 4.047, 5.685], [6.421, 11.171, 3.186], [8.284, 8.235, 1.921], [3.137, 11.957, 8.073], [2.558, 13.332, 11.716], [3.763, 7.912, 8.441], [7.681, 13.351, 4.314], [3.47, 11.616, 3.566], [0.67, 11.537, 4.483], [11.48, 12.523, 1.225], [2.164, 9.614, 6.857], [5.469, 3.232, 3.837], [3.155, 9.195, 0.575], [11.947, 2.157, 1.424], [8.552, 9.987, 5.973], [7.088, 8.407, 11.608], [8.761, 13.788, 8.11], [6.12, 10.919, 7.142], [10.953, 10.474, 7.245], [6.018, 6.762, 1.235], [12.832, 12.675, 9.854], [13.357, 6.785, 7.776], [13.86, 4.103, 1.888], [3.273, 8.779, 11.04], [0.942, 7.36, 11.708], [6.291, 1.515, 12.534], [9.973, 2.314, 10.149], [3.024, 5.09, 13.486], [10.019, 7.1, 9.0], [2.972, 1.762, 8.134], [1.219, 6.811, 5.085], [3.239, 1.341, 1.166], [3.468, 3.676, 10.95], [5.575, 6.323, 5.499], [5.839, 11.668, 13.562], [8.56, 5.23, 12.583], [5.973, 0.199, 10.173], [13.356, 2.377, 5.32], [13.745, 10.714, 12.82], [2.743, 5.753, 2.845], [13.075, 8.601, 9.929], [11.395, 6.256, 4.135], [1.889, 4.025, 6.973], [12.563, 4.959, 11.845], [11.412, 8.356, 0.662], [5.353, 5.787, 10.565], [10.743, 11.007, 3.423], [9.656, 11.481, 11.904], [8.333, 2.132, 1.609], [12.542, 0.461, 12.094]]}}, "run_times": ["a learned potential's quench at 0.5 K/ps in LAMMPS, 4 melts to a run, 4 runs (400 atoms): 4,642 to 4,700 s each on 4 vCPUs (Intel Xeon).", "a learned potential's quench of 6 small cells in LAMMPS (82 atoms): 190 s on 4 vCPUs (Intel Xeon).", "r²SCAN-D3 relaxation, 6 runs (82 atoms): 187 to 365 s each on 16 vCPUs (AMD EPYC).", "r²SCAN-D3 single point, 6 runs (82 atoms): 10 to 35 s each on 16 vCPUs (AMD EPYC, Intel Xeon).", "HSE06 single point, 6 runs (82 atoms): 28 to 92 s each on 16 vCPUs (AMD EPYC, Intel Xeon)."]}